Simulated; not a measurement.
{"material": "Fddd RuAl₂(001) on Fdd2 PtF₄(010)", "family": "junctions of semiconductors and insulators", "design": {"substrate": "PtF4", "film": "RuAl2", "fit": 1}, "method": "One abrupt interface between two stoichiometric slabs in vacuum, at 0 K, with the film strained to the substrate. Indices are on the axes of each space group's standard setting. Each crystal was relaxed beforehand in r²SCAN+rVV10 in VASP. The learned potential PET-MAD ranked its faces and endings, and with D3 chose the arrangement, and but for magnetic metals and some other magnets set the film's thinning and inner displacements and each slab's far face, which DFT holds as they are. r²SCAN+rVV10 in our DFT code (PAW, 480 eV, dipole correction) relaxed up to 6 Å on each side of the interface, and the same atoms of each slab alone, for up to three pairs of endings. The values are those of the pair with the highest work of separation less the cost of its two cuts, which is the potential's less what the bare slabs gain in DFT. Band edges are those of the unstrained bulk crystals in HSE06, plus any spin–orbit shift from r²SCAN in VASP, lined up by the atoms' potentials in each slab's middle, and followed to the interface along any field there.", "check_against_measurements": {"summary": "The valence offsets were compared with published measurements on 103 pairs, whatever face was measured, and the conduction offsets on 40, many of them derived from measured gaps. They were 0.91 and 0.93 eV off (root mean square). Half of the valence offsets were within 0.38 eV, but 19 missed by over 1 eV, and the worst by 3.9 eV. Sorted afterwards, those with a face that is said to be made neutral by a partly filled plane, or with a warning of a field, did no better than predicting no change, and those with a gap of over 6 eV were about 1.2 eV off. The work and the dipole are unchecked. About a fifth of the library was added after this comparison: most of its magnets, ordered alloys and semimetals, every crystal of over 24 atoms, and those with Pr, Nd or a noble gas.", "properties": {"valence offset": {"bar": "missed, with a mean error in a change of 0.92 eV, against a bar of 0.35 and 1.76 for predicting no change", "least_change_taken_as_resolved": "0.95 eV"}, "conduction offset": {"bar": "missed, with a mean error in a change of 0.70 eV, against a bar of 0.35 and 1.42 for predicting no change", "least_change_taken_as_resolved": "0.95 eV"}}}, "warnings": ["Nothing tests how far the two crystals would react in time, or whether this interface could be grown. Other faces, endings or oxygen contents can give very different values."], "caution": "Some of these results are doubtful; see the notes after them.", "substrate": {"formula": "PtF4", "space_group": "Fdd2", "lattice_lengths_A": [9.236, 9.595, 5.534], "face": "(010)", "cells_in_the_ending": 1, "outer_planes_before_relaxing": "F, F at 0.8 Å, Pt at 1.6 Å, F₂ at 2.4 Å (the cut goes through a plane of F₂, and leaves it partly filled, with F)", "on_the_relaxed_bare_face": "each element's outermost atom lies at a depth of 0.0 Å for F and 1.4 Å for Pt", "hse06_gap_eV": 3.3, "r2scan_rvv10_gap_without_spin_orbit_coupling_eV": 1.82, "spin_orbit_coupling_included": true, "bare_ionisation_energy_eV": 11.69, "bare_electron_affinity_eV": 8.38}, "film": {"formula": "RuAl2", "space_group": "Fddd", "lattice_lengths_A": [4.699, 7.963, 8.772], "face": "(001)", "cells_in_the_ending": 1, "outer_planes_before_relaxing": "RuAl₂, RuAl₂ at 2.2 Å", "on_the_relaxed_bare_face": "each element's outermost atom lies at a depth of 0.0 Å for Al and 0.1 Å for Ru", "note": "The lattice lengths are the unstrained crystal's, and the bare levels the strained film's.", "hse06_gap_eV": 0.59, "r2scan_rvv10_gap_without_spin_orbit_coupling_eV": 0.18, "spin_orbit_coupling_included": true, "bare_ionisation_energy_eV": 4.37, "bare_electron_affinity_eV": 3.78}, "fit": "4 cells of RuAl₂(001) on 3 of PtF₄(010), with [1-10] along [100], in 76.7 Å² and 252 atoms; the film is strained by +2.9% and −0.4% in the plane and −0.3% along its normal", "values": {"valence_offset_eV": 2.4, "conduction_offset_eV": -0.3, "work_of_separation_J_per_m2": 3.83, "shortest_distance_across_A": 1.78, "interface_dipole_eV": -4.91, "alignment": "straddling (type I), with the lower conduction edge in RuAl₂ and the higher valence edge in RuAl₂"}, "standard_errors": {"valence_offset_eV": 0.2, "conduction_offset_eV": 0.2, "interface_dipole_eV": 0.2}, "definitions": {"valence_offset_eV": "The film's valence edge less the substrate's.", "conduction_offset_eV": "The film's conduction edge less the substrate's.", "work_of_separation_J_per_m2": "The energy to part the interface into two relaxed slabs, with the film still strained.", "shortest_distance_across_A": "The shortest distance between an atom of the substrate and one of the film.", "interface_dipole_eV": "How far joining raises the film's levels against the substrate's, from where a common vacuum level puts them.", "standard_errors": "Rough allowances for tied endings, a field in a slab, charge in r²SCAN's bands or a semimetal's gap on the k-mesh. They aren't statistical, and leave out the method's own error."}, "search": ["the learned potential PET-MAD, with D3's dispersion, relaxed 32 placings, and has a work of separation of 3.90 J/m² for this one", "PtF₄ ends, before relaxing and in one cell of its face, in F, F at 0.8 Å, Pt at 1.6 Å, F₂ at 2.4 Å (the cut goes through a plane of F₂, and leaves it partly filled, with F)", "RuAl₂ ends, before relaxing and in one cell of its face, in RuAl₂, RuAl₂ at 2.2 Å"], "other_endings": [], "bonding": "shortest distance across 1.78 Å (Al–F, the film's atom first); contacts within 1.17 times their covalent radii and 0.7 Å of both atoms' shortest: Al–F 19.6 per nm² at 1.78–2.04 Å, Ru–F 6.5 per nm² at 2.17–2.32 Å, Al–Pt 2.6 per nm² at 2.35–2.36 Å, Ru–Pt 2.6 per nm² at 2.54–2.67 Å", "structure": {"cell_A": [[7.922, 4.747, 0.0], [-8.227, 4.747, 0.0], [0.0, 0.0, 56.0]], "symbols": "F F Pt F F F F Pt F F F F Pt F F F F Pt F F F F Pt F F F F Pt F F F F Pt F F F F Pt F F F F Pt F F F F Pt F F F F Pt F F F F Pt F F F F Pt F F F F Pt F F F F Pt F F F F Pt F F F F Pt F F F F Pt F F F F Pt F F F F Pt F F F F Pt F F F F Pt F F F F Pt F F F F Pt F F Ru Al Al Ru Al Al Ru Al Al Ru Al Al Ru Al Al Ru Al Al Ru Al Al Ru Al Al Ru Al Al Ru Al Al Ru Al Al Ru Al Al Ru Al Al Ru Al Al Ru Al Al Ru Al Al Ru Al Al Ru Al Al Ru Al Al Ru Al Al Ru Al Al Ru Al Al Ru Al Al Ru Al Al Ru Al Al Ru Al Al Ru Al Al Ru Al Al Ru Al Al Ru Al Al Ru Al Al Ru Al Al Ru Al Al Ru Al Al Ru Al Al Ru Al Al Ru Al Al Ru Al Al Ru Al Al Ru Al Al Ru Al Al Ru Al Al Ru Al Al Ru Al Al", "substrate_atoms": 120, "positions_from_the_learned_potential_A": [[-3.84, 4.85, 6.61], [-6.65, 4.85, 7.3], [2.5, 5.12, 8.2], [-0.58, 8.1, 8.74], [0.74, 5.59, 9.08], [-1.89, 5.56, 9.89], [2.07, 7.91, 9.73], [-0.18, 4.8, 10.63], [-3.93, 4.2, 11.36], [0.06, 6.62, 11.49], [-6.58, 4.22, 12.21], [2.71, 6.61, 12.26], [1.1, 7.15, 13.07], [0.78, 5.47, 13.87], [-0.63, 7.82, 13.88], [2.06, 7.82, 14.65], [-1.91, 5.47, 14.66], [-4.13, 2.4, 15.47], [0.04, 6.64, 16.27], [-3.91, 4.25, 16.28], [2.75, 6.62, 17.05], [-6.61, 4.26, 17.06], [2.52, 4.77, 17.87], [-0.64, 7.84, 18.67], [0.79, 5.45, 18.68], [-1.9, 5.45, 19.45], [2.05, 7.84, 19.46], [-0.17, 4.77, 20.26], [-3.96, 4.22, 21.1], [-0.02, 6.6, 21.09], [-6.72, 4.29, 21.77], [2.63, 6.69, 21.92], [0.96, 7.25, 22.63], [0.73, 5.64, 23.63], [-0.67, 7.81, 23.61], [-5.97, 3.47, 24.02], [-2.1, 3.93, 26.21], [3.41, 7.14, 24.77], [0.28, 4.43, 26.22], [1.87, 6.47, 25.92], [6.93, 4.85, 6.61], [4.12, 4.85, 7.3], [-2.88, 5.12, 8.2], [2.27, 3.35, 8.74], [-4.65, 5.59, 9.08], [0.95, 0.81, 9.89], [4.91, 3.16, 9.73], [-5.56, 4.8, 10.63], [6.84, 4.2, 11.36], [2.9, 1.87, 11.49], [4.18, 4.22, 12.21], [-2.67, 6.61, 12.26], [3.95, 2.4, 13.07], [-4.6, 5.47, 13.87], [2.21, 3.08, 13.88], [4.9, 3.08, 14.65], [0.93, 0.72, 14.66], [-1.59, 7.15, 15.47], [2.89, 1.89, 16.27], [6.86, 4.25, 16.28], [-2.64, 6.62, 17.05], [4.16, 4.26, 17.06], [-2.86, 4.77, 17.87], [2.2, 3.09, 18.67], [-4.59, 5.45, 18.68], [0.94, 0.7, 19.45], [4.89, 3.09, 19.46], [-5.55, 4.77, 20.26], [6.82, 4.26, 21.1], [2.98, 1.84, 21.14], [4.21, 4.21, 21.87], [-2.51, 6.55, 21.89], [-4.13, 7.1, 22.7], [-4.33, 5.45, 23.6], [2.42, 2.94, 23.58], [-3.12, 7.7, 24.24], [-0.1, 9.22, 26.28], [-1.36, 7.0, 25.51], [-5.78, 5.19, 25.73], [-4.2, 6.81, 26.31], [1.55, 4.85, 6.61], [-1.27, 4.85, 7.3], [-0.04, 0.37, 8.2], [-3.11, 3.35, 8.74], [6.12, 5.59, 9.08], [3.49, 5.56, 9.89], [-0.47, 3.16, 9.73], [5.21, 4.8, 10.63], [1.45, 4.2, 11.36], [-2.48, 1.87, 11.49], [-1.2, 4.22, 12.21], [0.17, 1.86, 12.26], [-1.44, 2.4, 13.07], [6.16, 5.47, 13.87], [-3.17, 3.08, 13.88], [-0.48, 3.08, 14.65], [3.47, 5.47, 14.66], [1.25, 2.4, 15.47], [-2.5, 1.89, 16.27], [1.48, 4.25, 16.28], [0.21, 1.87, 17.05], [-1.23, 4.26, 17.06], [-0.02, 0.03, 17.87], [-3.18, 3.09, 18.67], [6.17, 5.45, 18.68], [3.48, 5.45, 19.45], [-0.49, 3.09, 19.46], [5.22, 4.77, 20.26], [1.43, 4.25, 21.11], [-2.47, 1.84, 21.23], [-1.19, 4.21, 21.86], [0.26, 1.81, 22.03], [-1.37, 2.41, 22.77], [6.34, 5.53, 23.74], [-3.07, 3.16, 23.66], [-0.26, 3.08, 24.29], [2.74, 4.23, 26.25], [1.22, 1.92, 25.06], [4.71, 6.03, 25.74], [-1.22, 1.72, 26.58], [2.22, 6.26, 49.2], [0.77, 8.67, 49.39], [-4.41, 3.83, 49.39], [0.24, 5.07, 47.07], [1.49, 7.41, 47.15], [-5.13, 5.1, 47.16], [0.16, 7.44, 44.93], [2.86, 7.49, 44.95], [-6.5, 5.03, 44.95], [-5.78, 3.88, 42.77], [-4.52, 6.22, 42.78], [0.88, 6.3, 42.78], [2.22, 6.26, 40.59], [0.81, 8.67, 40.58], [-4.44, 3.84, 40.58], [0.24, 5.07, 38.4], [1.5, 7.4, 38.41], [-5.13, 5.11, 38.41], [0.16, 7.44, 36.22], [2.86, 7.48, 36.21], [-6.5, 5.03, 36.21], [-5.78, 3.88, 34.03], [-4.52, 6.22, 34.04], [0.88, 6.3, 34.04], [2.23, 6.23, 31.87], [0.8, 8.72, 31.88], [-4.44, 3.84, 31.84], [0.19, 5.07, 29.6], [1.4, 7.36, 29.8], [-5.19, 5.08, 29.69], [0.11, 7.46, 27.67], [2.72, 7.59, 27.68], [-6.57, 5.12, 27.34], [-1.74, 3.88, 49.2], [-3.19, 6.3, 49.39], [-0.45, 6.21, 49.39], [-3.72, 2.7, 47.07], [-2.47, 5.03, 47.15], [-1.17, 7.47, 47.16], [-3.8, 5.07, 44.93], [-1.1, 5.11, 44.95], [-2.53, 7.4, 44.95], [-1.82, 6.26, 42.77], [-0.56, 8.59, 42.78], [-3.08, 3.92, 42.78], [-1.74, 3.88, 40.59], [-3.15, 6.3, 40.58], [-0.48, 6.22, 40.58], [-3.72, 2.7, 38.4], [-2.46, 5.03, 38.41], [-1.17, 7.48, 38.41], [-3.8, 5.07, 36.22], [-1.1, 5.11, 36.21], [-2.54, 7.4, 36.21], [-1.82, 6.26, 34.03], [-0.56, 8.59, 34.04], [-3.08, 3.92, 34.04], [-1.73, 3.89, 31.85], [-3.14, 6.28, 31.83], [-0.49, 6.22, 31.82], [-3.7, 2.69, 29.7], [-2.45, 5.01, 29.59], [-1.27, 7.49, 29.66], [-3.95, 4.96, 27.68], [-1.14, 5.24, 27.1], [-2.75, 7.44, 27.36], [2.37, 1.51, 49.2], [0.92, 3.92, 49.39], [3.67, 3.83, 49.39], [0.39, 0.32, 47.07], [1.65, 2.66, 47.15], [2.95, 5.1, 47.16], [0.32, 2.7, 44.93], [3.01, 2.74, 44.95], [1.58, 5.03, 44.95], [2.3, 3.88, 42.77], [3.56, 6.22, 42.78], [1.04, 1.55, 42.78], [2.37, 1.51, 40.59], [0.96, 3.92, 40.58], [3.63, 3.84, 40.58], [0.39, 0.32, 38.4], [1.65, 2.66, 38.41], [2.94, 5.11, 38.41], [0.32, 2.7, 36.22], [3.02, 2.74, 36.21], [1.58, 5.03, 36.21], [2.3, 3.88, 34.03], [3.56, 6.22, 34.04], [1.04, 1.55, 34.04], [2.38, 1.5, 31.88], [0.95, 3.95, 31.84], [3.63, 3.84, 31.85], [0.37, 0.33, 29.69], [1.66, 2.63, 29.74], [2.88, 5.11, 29.67], [0.54, 2.59, 27.63], [2.92, 2.83, 27.49], [1.53, 5.19, 27.26], [6.33, 3.88, 49.2], [4.88, 6.3, 49.39], [-0.3, 1.46, 49.39], [4.35, 2.7, 47.07], [5.61, 5.03, 47.15], [-1.01, 2.73, 47.16], [4.28, 5.07, 44.93], [6.97, 5.11, 44.95], [-2.38, 2.65, 44.95], [-1.66, 1.51, 42.77], [-0.4, 3.84, 42.78], [5.0, 3.92, 42.78], [6.33, 3.88, 40.59], [4.92, 6.3, 40.58], [-0.33, 1.47, 40.58], [4.35, 2.7, 38.4], [5.62, 5.03, 38.41], [-1.02, 2.74, 38.41], [4.28, 5.07, 36.22], [6.98, 5.11, 36.21], [-2.38, 2.66, 36.21], [-1.66, 1.51, 34.03], [-0.4, 3.84, 34.04], [5.0, 3.92, 34.04], [6.35, 3.87, 31.88], [4.92, 6.33, 31.88], [-0.34, 1.5, 31.82], [4.33, 2.68, 29.71], [5.6, 5.05, 29.79], [-1.05, 2.74, 29.59], [4.34, 4.99, 27.77], [6.9, 4.95, 27.57], [-2.73, 2.56, 27.15]], "relaxed_positions_A": [[-3.84, 4.85, 6.61], [-6.65, 4.85, 7.3], [2.5, 5.12, 8.2], [-0.58, 8.1, 8.74], [0.74, 5.59, 9.08], [-1.89, 5.56, 9.89], [2.07, 7.91, 9.73], [-0.18, 4.8, 10.63], [-3.93, 4.2, 11.36], [0.06, 6.62, 11.49], [-6.58, 4.22, 12.21], [2.71, 6.61, 12.26], [1.1, 7.15, 13.07], [0.78, 5.47, 13.87], [-0.63, 7.82, 13.88], [2.06, 7.82, 14.65], [-1.91, 5.47, 14.66], [-4.13, 2.4, 15.47], [0.04, 6.64, 16.27], [-3.91, 4.25, 16.28], [2.75, 6.62, 17.05], [-6.61, 4.26, 17.06], [2.52, 4.77, 17.87], [-0.64, 7.84, 18.67], [0.79, 5.45, 18.68], [-1.9, 5.45, 19.45], [2.05, 7.84, 19.46], [-0.17, 4.77, 20.26], [-3.94, 4.25, 21.08], [0.04, 6.59, 21.13], [-6.64, 4.26, 21.81], [2.78, 6.64, 21.86], [1.14, 7.19, 22.64], [0.96, 5.55, 23.58], [-0.48, 7.73, 23.62], [-5.69, 3.3, 24.04], [-2.33, 4.04, 26.31], [3.56, 6.73, 24.74], [0.11, 4.37, 26.24], [1.87, 6.38, 25.95], [6.93, 4.85, 6.61], [4.12, 4.85, 7.3], [-2.88, 5.12, 8.2], [2.27, 3.35, 8.74], [-4.65, 5.59, 9.08], [0.95, 0.81, 9.89], [4.91, 3.16, 9.73], [-5.56, 4.8, 10.63], [6.84, 4.2, 11.36], [2.9, 1.87, 11.49], [4.18, 4.22, 12.21], [-2.67, 6.61, 12.26], [3.95, 2.4, 13.07], [-4.6, 5.47, 13.87], [2.21, 3.08, 13.88], [4.9, 3.08, 14.65], [0.93, 0.72, 14.66], [-1.59, 7.15, 15.47], [2.89, 1.89, 16.27], [6.86, 4.25, 16.28], [-2.64, 6.62, 17.05], [4.16, 4.26, 17.06], [-2.86, 4.77, 17.87], [2.2, 3.09, 18.67], [-4.59, 5.45, 18.68], [0.94, 0.7, 19.45], [4.89, 3.09, 19.46], [-5.55, 4.77, 20.26], [6.83, 4.28, 21.08], [2.96, 1.83, 21.11], [4.21, 4.19, 21.85], [-2.47, 6.55, 21.83], [-4.1, 7.07, 22.65], [-4.27, 5.43, 23.55], [2.44, 2.89, 23.51], [-3.02, 7.69, 24.12], [-0.31, 9.22, 26.21], [-1.4, 6.94, 25.49], [-5.92, 5.14, 25.69], [-4.3, 6.9, 26.17], [1.55, 4.85, 6.61], [-1.27, 4.85, 7.3], [-0.04, 0.37, 8.2], [-3.11, 3.35, 8.74], [6.12, 5.59, 9.08], [3.49, 5.56, 9.89], [-0.47, 3.16, 9.73], [5.21, 4.8, 10.63], [1.45, 4.2, 11.36], [-2.48, 1.87, 11.49], [-1.2, 4.22, 12.21], [0.17, 1.86, 12.26], [-1.44, 2.4, 13.07], [6.16, 5.47, 13.87], [-3.17, 3.08, 13.88], [-0.48, 3.08, 14.65], [3.47, 5.47, 14.66], [1.25, 2.4, 15.47], [-2.5, 1.89, 16.27], [1.48, 4.25, 16.28], [0.21, 1.87, 17.05], [-1.23, 4.26, 17.06], [-0.02, 0.03, 17.87], [-3.18, 3.09, 18.67], [6.17, 5.45, 18.68], [3.48, 5.45, 19.45], [-0.49, 3.09, 19.46], [5.22, 4.77, 20.26], [1.45, 4.28, 21.09], [-2.42, 1.83, 21.17], [-1.2, 4.2, 21.85], [0.35, 1.88, 21.9], [-1.28, 2.37, 22.69], [6.52, 5.47, 23.61], [-2.98, 2.9, 23.63], [-0.24, 3.12, 24.19], [2.53, 4.14, 26.45], [1.17, 1.91, 25.03], [4.58, 5.23, 25.45], [-1.52, 1.81, 26.29], [2.06, 6.3, 49.15], [0.62, 8.71, 49.34], [-4.56, 3.88, 49.34], [0.09, 5.11, 47.02], [1.34, 7.45, 47.1], [-5.28, 5.14, 47.1], [0.01, 7.49, 44.88], [2.71, 7.53, 44.9], [-6.65, 5.07, 44.9], [-5.93, 3.93, 42.72], [-4.67, 6.26, 42.73], [0.73, 6.34, 42.73], [2.07, 6.3, 40.54], [0.65, 8.72, 40.53], [-4.6, 3.89, 40.53], [0.09, 5.11, 38.35], [1.35, 7.45, 38.36], [-5.29, 5.15, 38.36], [0.01, 7.49, 36.17], [2.71, 7.53, 36.16], [-6.65, 5.07, 36.16], [-5.93, 3.93, 33.98], [-4.67, 6.26, 33.98], [0.73, 6.34, 33.99], [2.06, 6.29, 31.8], [0.65, 8.73, 31.81], [-4.59, 3.89, 31.79], [0.05, 5.08, 29.51], [1.32, 7.44, 29.68], [-5.34, 5.15, 29.64], [-0.03, 7.48, 27.55], [2.64, 7.51, 27.46], [-6.71, 5.01, 27.33], [-1.9, 3.93, 49.15], [-3.35, 6.34, 49.34], [-0.6, 6.25, 49.34], [-3.88, 2.74, 47.02], [-2.62, 5.08, 47.1], [-1.32, 7.52, 47.1], [-3.95, 5.11, 44.88], [-1.25, 5.16, 44.9], [-2.69, 7.44, 44.9], [-1.97, 6.3, 42.72], [-0.71, 8.63, 42.73], [-3.23, 3.97, 42.73], [-1.89, 3.93, 40.54], [-3.31, 6.34, 40.53], [-0.63, 6.26, 40.53], [-3.87, 2.74, 38.35], [-2.61, 5.07, 38.36], [-1.33, 7.53, 38.36], [-3.95, 5.11, 36.17], [-1.25, 5.16, 36.16], [-2.69, 7.45, 36.16], [-1.97, 6.3, 33.98], [-0.71, 8.63, 33.98], [-3.23, 3.97, 33.99], [-1.89, 3.95, 31.78], [-3.3, 6.33, 31.78], [-0.63, 6.27, 31.77], [-3.85, 2.73, 29.64], [-2.62, 5.07, 29.57], [-1.39, 7.54, 29.6], [-4.1, 4.96, 27.61], [-1.3, 5.26, 27.14], [-2.87, 7.47, 27.27], [2.22, 1.55, 49.15], [0.77, 3.97, 49.34], [3.51, 3.88, 49.34], [0.24, 0.37, 47.02], [1.49, 2.7, 47.1], [2.79, 5.14, 47.1], [0.16, 2.74, 44.88], [2.86, 2.78, 44.9], [1.43, 5.07, 44.9], [2.14, 3.93, 42.72], [3.4, 6.26, 42.73], [0.88, 1.59, 42.73], [2.22, 1.55, 40.54], [0.81, 3.97, 40.53], [3.48, 3.89, 40.53], [0.24, 0.37, 38.35], [1.5, 2.7, 38.36], [2.79, 5.15, 38.36], [0.16, 2.74, 36.17], [2.86, 2.78, 36.16], [1.42, 5.07, 36.16], [2.14, 3.93, 33.98], [3.4, 6.26, 33.98], [0.88, 1.59, 33.99], [2.22, 1.56, 31.81], [0.79, 3.99, 31.79], [3.48, 3.88, 31.79], [0.22, 0.35, 29.63], [1.5, 2.7, 29.66], [2.77, 5.16, 29.62], [0.34, 2.51, 27.49], [2.76, 2.61, 27.43], [1.32, 5.19, 27.3], [6.18, 3.93, 49.15], [4.73, 6.34, 49.34], [-0.45, 1.5, 49.34], [4.2, 2.74, 47.02], [5.45, 5.08, 47.1], [-1.17, 2.77, 47.1], [4.12, 5.11, 44.88], [6.82, 5.16, 44.9], [-2.54, 2.7, 44.9], [-1.82, 1.55, 42.72], [-0.56, 3.89, 42.73], [4.84, 3.97, 42.73], [6.18, 3.93, 40.54], [4.77, 6.34, 40.53], [-0.48, 1.51, 40.53], [4.2, 2.74, 38.35], [5.46, 5.07, 38.36], [-1.18, 2.78, 38.36], [4.12, 5.11, 36.17], [6.82, 5.16, 36.16], [-2.54, 2.7, 36.16], [-1.82, 1.55, 33.98], [-0.56, 3.89, 33.98], [4.84, 3.97, 33.99], [6.19, 3.91, 31.81], [4.77, 6.36, 31.82], [-0.48, 1.52, 31.78], [4.2, 2.76, 29.6], [5.48, 5.09, 29.69], [-1.18, 2.77, 29.58], [4.22, 5.09, 27.58], [6.75, 5.12, 27.45], [-2.77, 2.62, 27.32]], "largest_force_eV_per_A": 0.07}, "notes_on_the_results": {"warnings": ["Alone, the slab of PtF₄ has states deep in its gap, as a face that isn't fully reconstructed does. Its bare levels, the dipole and the work may therefore be far from a real surface's, and so may the line-up where the crystals hardly bond.", "The slab of RuAl₂ carries a field, by which its levels are put 0.16 eV lower at the interface than in its middle. The values are less sure for that.", "Alone, the slab of RuAl₂ has states deep in its gap, as a face that isn't fully reconstructed does. Its bare levels, the dipole and the work may therefore be far from a real surface's, and so may the line-up where the crystals hardly bond.", "In r²SCAN's narrower gaps the two crystals' bands overlap, so charge that passes between them may make the offsets too small.", "The joined cell has rearranged, moving an atom of F in PtF₄ by 2.7 Å, and another search could end elsewhere.", "The crystals have begun to react or mix, and the values include that. These atoms have lost at least half of their shortest bonds to their own crystal, and are bonded to the other: 6 F of PtF₄ (from Pt to Al) and 1 Pt of PtF₄ (from F to Al).", "Alone, the slab of PtF₄ has rearranged, moving an atom of F by 1.9 Å. Its bare levels are that slab's, and the work is measured against it."]}, "run_times": ["structure search with the learned potential PET-MAD and D3 (252 atoms): 689 s on 16 vCPUs (Intel Xeon).", "r²SCAN+rVV10 potentials and edges of a bulk crystal in our DFT code, 2 runs (6 to 10 atoms): 6 to 12 s each on 16 vCPUs (AMD EPYC).", "HSE06 band edges of a bulk crystal in our DFT code, 2 runs (6 to 10 atoms): 12 to 19 s each on 16 vCPUs (AMD EPYC, Intel Xeon).", "r²SCAN+rVV10 relaxation of a slab in our DFT code, 3 runs (120 to 252 atoms): 98 to 1,138 s each on 16 vCPUs (AMD EPYC).", "r²SCAN+rVV10 single point of a slab in our DFT code (252 atoms): 313 s on 60 vCPUs (AMD EPYC).", "r²SCAN+rVV10 single point of a slab in our DFT code, 2 runs (120 to 132 atoms): 131 to 136 s each on 16 vCPUs (AMD EPYC)."]}